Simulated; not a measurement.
{"property": "segregation of a dopant, solute or vacancy to a planar fault", "host": "CdTe", "host_structure": "zinc-blende", "fault": "coherent twin boundary on (1 1 1)", "guest": "Mn on a site of Cd, neutral", "series": ["Guests on sites of Cd at the coherent twin boundary on (1 1 1) in zinc-blende CdTe"], "definition": "A segregation energy is that of the cell with the guest at a site, less that with it at the reference, 9.0 Å from the fault's middle. A negative one means that the fault binds the guest. The twin is a rotated one, which keeps the crystal's polarity. The record is for this charge alone, which needn't be the stable one.", "method": "r²SCAN, with plane waves and PAW, in a fixed periodic cell of 240 sites, in which the faults lie 19 Å apart and the guest 16.1 Å from its images. The learned potential PET-MAD, which knows no charge, relaxed 20 starts, with the guest or its neighbours pushed off each site. r²SCAN relaxed every atom, from each ideal site, shaken and without symmetry. The plane waves faded out smoothly about a cutoff of 480 eV, with Gaussian smearing of 0.01 eV, and energies are taken to zero width. The k-mesh was 2×2×1, shifted off Γ. The DFT code's search for lower electronic states ran on each final structure, and included magnetic ones. HSE06 and PBEsol repeated the main sites as single points on r²SCAN's structures, at 360 and 360 eV. The structures were scaled by 0.990 for PBEsol, which brings the pure host to that functional's own volume. There is no spin–orbit coupling, and no vibration or temperature. Neighbours are listed out to 3.46 Å, or to 1.22 times the nearest one's distance if that is more.", "known_errors": "No segregation energy has been checked against a measurement. Wider or longer cells moved ten guests' energies by 0.003 eV (3%) on average, and at most by 0.019. A search with about three times the starts, and harder shakes, changed one of 32 cases drawn at random by over 0.01 eV: an interstitial H, by 0.08. None of those guests had a lone pair.", "segregation_energy_on_the_site_nearest_the_fault's_middle_eV": {"r2SCAN": -0.001, "HSE06": -0.001, "PBEsol": -0.001}, "agreement": "Every method is within 0.01 of zero.", "sites": [{"height_ang": -1.42, "segregation_energy_eV": {"r2SCAN": -0.001, "HSE06": -0.001, "PBEsol": -0.001}, "r2SCAN": {"without_the_guest": {"stacking": "hexagonal", "neighbours_ang": "4 Te at 2.842", "bader_charge_e": 0.62}, "neighbours_ang": "4 Te at 2.753", "move_off_the_site_ang": 0.0, "bader_charge_e": 0.99, "moment_muB": 4.56, "gap_on_a_mesh_that_misses_the_band_edges_eV": 1.75}}, {"height_ang": 2.37, "segregation_energy_eV": {"r2SCAN": -0.001, "HSE06": -0.003, "PBEsol": -0.001}, "r2SCAN": {"without_the_guest": {"stacking": "cubic", "neighbours_ang": "4 Te at 2.840", "bader_charge_e": 0.62}, "neighbours_ang": "4 Te at 2.751", "move_off_the_site_ang": 0.01, "bader_charge_e": 0.99, "moment_muB": 4.56, "gap_on_a_mesh_that_misses_the_band_edges_eV": 1.75}}, {"height_ang": -5.21, "segregation_energy_eV": {"r2SCAN": -0.001}, "r2SCAN": {"without_the_guest": {"stacking": "cubic", "neighbours_ang": "4 Te at 2.840", "bader_charge_e": 0.62}, "neighbours_ang": "4 Te at 2.750", "move_off_the_site_ang": 0.0, "bader_charge_e": 0.99, "moment_muB": 4.56, "gap_on_a_mesh_that_misses_the_band_edges_eV": 1.76}}, {"height_ang": 6.16, "segregation_energy_eV": {"r2SCAN": 0.0}, "r2SCAN": {"without_the_guest": {"stacking": "cubic", "neighbours_ang": "4 Te at 2.840", "bader_charge_e": 0.62}, "neighbours_ang": "4 Te at 2.751", "move_off_the_site_ang": 0.0, "bader_charge_e": 0.99, "moment_muB": 4.56, "gap_on_a_mesh_that_misses_the_band_edges_eV": 1.76}}, {"height_ang": -9.0, "role": "the reference", "stands_at_eV": 0.0, "r2SCAN": {"without_the_guest": {"stacking": "cubic", "neighbours_ang": "4 Te at 2.840", "bader_charge_e": 0.62}, "neighbours_ang": "4 Te at 2.751", "move_off_the_site_ang": 0.0, "bader_charge_e": 0.99, "moment_muB": 4.56, "gap_on_a_mesh_that_misses_the_band_edges_eV": 1.76}}], "change_in_the_fault's_energy_for_each_percent_of_those_sites_mJ_per_m2": {"about": "It's an estimate for dilute guests spread at random, with no segregation. One part sums the energies on the 3 atomic planes of Cd nearest the fault, and is uncertain by about 0.1, from the reference alone. The other is from the fault's own stress, as each per cent changes the lattice by −0.036%, taken as alike along all axes.", "r2SCAN": 0.0, "its_parts": {"from_the_sites": 0.0, "from_the_lattice": 0.0}}, "relaxation_volume_at_the_reference_from_the_cell's_pressure_r2SCAN_ang3": -7.6, "clean_fault_r2SCAN": {"energy_mJ_per_m2": 4.6, "expansion_along_the_normal_ang": 0.01, "volume_for_each_site_ang3": 35.27}, "perfect_crystal_r2SCAN": {"space_group": "F-43m (216)", "unstrained_cell_to_which_the_indices_refer": {"a_ang": 6.558, "b_ang": 6.558, "c_ang": 6.558, "alpha": 90.0, "beta": 90.0, "gamma": 90.0}, "bulk_modulus_at_fixed_shape_and_sites_GPa": 40, "unstrained_gap_eV": 1.17}, "structures_r2SCAN": {"about": "The atoms are those nearest the guest, in Å from it, with z along the fault's normal.", "cell_ang": [[13.911, -8.031, 0.0], [0.0, 16.063, 0.0], [0.0, 0.0, 37.88]], "at_a_height_of_-1.42_ang": ["Mn 0.000 0.000 0.000", "Te 2.246 1.297 -0.923", "Te 0.000 0.000 2.753", "Te -0.001 -2.593 -0.923", "Te -2.246 1.297 -0.922", "Cd 2.304 -3.995 -0.008", "Cd 2.308 3.994 -0.007", "Cd 4.613 0.002 -0.007", "Cd -2.303 1.330 3.770", "Cd 2.303 1.330 3.771", "Cd -2.306 -3.997 -0.006", "Cd 0.000 -2.659 3.770", "Cd -2.309 1.333 -3.766", "Cd -4.614 0.001 -0.008", "Cd -2.308 3.995 -0.007", "Cd 2.308 1.333 -3.769", "Cd 0.000 -2.666 -3.768"], "at_the_reference": ["Mn 0.000 0.000 0.000", "Te 0.000 0.000 2.750", "Te 2.247 1.297 -0.914", "Te 0.000 -2.594 -0.914", "Te -2.247 1.297 -0.914", "Cd -2.309 1.333 -3.759", "Cd 2.308 1.333 -3.760", "Cd 0.000 -2.666 -3.760", "Cd 2.303 -1.330 3.766", "Cd 0.000 2.659 3.766", "Cd -2.303 -1.329 3.767", "Cd 4.613 0.003 -0.003", "Cd 2.310 3.994 -0.002", "Cd -2.304 -3.997 -0.002", "Cd 2.304 -3.997 -0.003", "Cd -4.614 0.003 -0.003", "Cd -2.310 3.995 -0.003"]}, "run_times": ["r²SCAN relaxation of the perfect crystal, in the DFT code (2 atoms): 9 s on 8 vCPUs (AMD EPYC).", "r²SCAN relaxation of a fault, with single points of it and of the perfect crystal, in the DFT code (20 atoms): 92 s on 16 vCPUs (AMD EPYC).", "a search of a guest's sites and forms on the learned potential PET-MAD (240 atoms): 141 s on 16 vCPUs (AMD EPYC).", "r²SCAN runs of the wide cell without a guest, in the DFT code, 2 runs (240 atoms): 185 to 356 s each on 16 vCPUs (AMD EPYC, AMD EPYC 9755).", "r²SCAN relaxation and single point of a guest at one site, in the DFT code, 5 runs (240 atoms): 79 to 88 s each on one H100.", "HSE06 single points on r²SCAN's structures, in the DFT code (240 atoms): 409 s on one H100.", "PBEsol search for the perfect crystal's volume, in the DFT code (2 atoms): 4 s on 8 vCPUs (AMD EPYC).", "PBEsol single points on r²SCAN's structures, in the DFT code, 3 runs (240 atoms): 760 to 2,044 s each on 16 vCPUs (Intel Xeon, Intel Xeon 6975P-C)."]}